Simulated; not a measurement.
{"material": "P4/nmm LaOF(100) on F-43m ZnTe(100)", "family": "junctions of semiconductors and insulators", "design": {"substrate": "ZnTe", "film": "LaOF", "fit": 1}, "method": "One abrupt interface between two stoichiometric slabs in vacuum, at 0 K, with the film strained to the substrate. Indices are on the axes of each space group's standard setting. Each crystal was relaxed beforehand in r²SCAN+rVV10 in VASP. The learned potential PET-MAD ranked its faces and endings, and with D3 chose the arrangement, and but for magnetic metals and some other magnets set the film's thinning and inner displacements and each slab's far face, which DFT holds as they are. r²SCAN+rVV10 in our DFT code (PAW, 480 eV, dipole correction) relaxed up to 6 Å on each side of the interface, and the same atoms of each slab alone, for up to three pairs of endings. The values are those of the pair with the highest work of separation less the cost of its two cuts, which is the potential's less what the bare slabs gain in DFT. Band edges are those of the unstrained bulk crystals in HSE06, plus any spin–orbit shift from r²SCAN in VASP, lined up by the atoms' potentials in each slab's middle, and followed to the interface along any field there.", "check_against_measurements": {"summary": "The valence offsets were compared with published measurements on 103 pairs, whatever face was measured, and the conduction offsets on 40, many of them derived from measured gaps. They were 0.91 and 0.93 eV off (root mean square). Half of the valence offsets were within 0.38 eV, but 19 missed by over 1 eV, and the worst by 3.9 eV. Sorted afterwards, those with a face that is said to be made neutral by a partly filled plane, or with a warning of a field, did no better than predicting no change, and those with a gap of over 6 eV were about 1.2 eV off. The work and the dipole are unchecked. About a fifth of the library was added after this comparison: most of its magnets, ordered alloys and semimetals, every crystal of over 24 atoms, and those with Pr, Nd or a noble gas.", "properties": {"valence offset": {"bar": "missed, with a mean error in a change of 0.92 eV, against a bar of 0.35 and 1.76 for predicting no change", "least_change_taken_as_resolved": "0.95 eV"}, "conduction offset": {"bar": "missed, with a mean error in a change of 0.70 eV, against a bar of 0.35 and 1.42 for predicting no change", "least_change_taken_as_resolved": "0.95 eV"}}}, "known_limit": "Our DFT code often warns that a k-mesh, which is shifted off Γ, lacks the crystal's symmetry. For 107 bulk crystals with that warning, the HSE06 gaps were within 0.1 eV of VASP's. Its effect on the slabs is untested.", "warnings": ["Nothing tests how far the two crystals would react in time, or whether this interface could be grown. Other faces, endings or oxygen contents can give very different values."], "caution": "Some of these results are doubtful; see the notes after them.", "substrate": {"formula": "ZnTe", "space_group": "F-43m", "lattice_lengths_A": [6.085, 6.085, 6.085], "face": "(100)", "cells_in_the_ending": 2, "outer_planes_before_relaxing": "Zn, Te₂ at 1.5 Å", "on_the_relaxed_bare_face": "each element's outermost atom lies at a depth of 0.0 Å for Zn and 0.0 Å for Te", "hse06_gap_eV": 2.03, "r2scan_rvv10_gap_without_spin_orbit_coupling_eV": 1.83, "spin_orbit_coupling_included": true, "bare_ionisation_energy_eV": 5.19, "bare_electron_affinity_eV": 3.15}, "film": {"formula": "LaOF", "space_group": "P4/nmm", "lattice_lengths_A": [4.059, 4.059, 5.797], "face": "(100)", "cells_in_the_ending": 1, "outer_planes_before_relaxing": "LaOF, LaOF at 2.0 Å", "on_the_relaxed_bare_face": "each element's outermost atom lies at a depth of 0.0 Å for O, 0.1 Å for F and 0.1 Å for La", "note": "The lattice lengths are the unstrained crystal's, and the bare levels the strained film's.", "hse06_gap_eV": 6.39, "r2scan_rvv10_gap_without_spin_orbit_coupling_eV": 5.02, "spin_orbit_coupling_included": true, "bare_ionisation_energy_eV": 5.93, "bare_electron_affinity_eV": -0.46}, "fit": "3 cells of LaOF(100) on 4 of ZnTe(100), with [001] along [001], in 74.1 Å² and 129 atoms; the film is strained by +5.0% and +0.0% in the plane and −1.7% along its normal", "values": {"valence_offset_eV": -2.85, "conduction_offset_eV": 1.51, "work_of_separation_J_per_m2": 0.81, "shortest_distance_across_A": 1.92, "interface_dipole_eV": -2.11, "alignment": "straddling (type I), with the lower conduction edge in ZnTe and the higher valence edge in ZnTe"}, "standard_errors": {}, "definitions": {"valence_offset_eV": "The film's valence edge less the substrate's.", "conduction_offset_eV": "The film's conduction edge less the substrate's.", "work_of_separation_J_per_m2": "The energy to part the interface into two relaxed slabs, with the film still strained.", "shortest_distance_across_A": "The shortest distance between an atom of the substrate and one of the film.", "interface_dipole_eV": "How far joining raises the film's levels against the substrate's, from where a common vacuum level puts them."}, "search": ["the learned potential PET-MAD, with D3's dispersion, relaxed 32 placings of 2 pairs of endings, and has a work of separation of 0.83 J/m² for this one", "ZnTe(100) is made neutral by a partly filled outer plane, and ends, before relaxing and in 2 cells of its face, in Zn, Te₂ at 1.5 Å", "LaOF ends, before relaxing and in one cell of its face, in LaOF, LaOF at 2.0 Å"], "other_endings": ["in the same DFT with ZnTe ending in Te, Zn₂ at 1.5 Å, which ranks 0.83 J/m² behind: valence offset −0.58 eV, conduction offset +3.77 eV, dipole −0.83 eV and work of separation 0.21 J/m², with a bare ionisation energy of 6.17 eV for ZnTe and O–Te nearest across (its joined cell's furthest atom, of Zn, moved 0.73 Å)"], "bonding": "shortest distance across 1.92 Å (O–Zn, the film's atom first); contacts within 1.17 times their covalent radii and 0.7 Å of both atoms' shortest: O–Zn 2.7 per nm² at 1.92–1.93 Å, La–Te 5.4 per nm² at 3.31–3.80 Å", "structure": {"cell_A": [[4.303, 4.303, 0.0], [-8.606, 8.606, 0.0], [0.0, 0.0, 48.0]], "symbols": "Zn Te Te Zn Zn Te Te Zn Zn Te Te Zn Zn Te Te Zn Zn Te Te Zn Zn Te Te Zn Zn Te Te Zn Zn Te Te Zn Zn Te Te Zn Zn Te Te Zn Zn Te Te Zn Zn Te Te Zn La O F La O F La O F La O F La O F La O F La O F La O F La O F La O F La O F La O F La O F La O F La O F La O F La O F La O F La O F La O F La O F La O F La O F La O F La O F La O F La O F", "substrate_atoms": 48, "positions_from_the_learned_potential_A": [[-4.31, 4.31, 6.9], [0.0, 6.18, 6.94], [0.0, 2.44, 6.94], [-2.15, 6.45, 8.53], [-2.15, 2.15, 8.54], [-2.16, 4.3, 10.07], [2.17, 4.3, 10.07], [-4.3, 4.3, 11.6], [0.0, 4.3, 11.6], [0.0, 6.45, 13.12], [0.0, 2.15, 13.12], [-2.15, 6.45, 14.64], [-2.15, 2.15, 14.64], [-2.15, 4.3, 16.16], [2.15, 4.3, 16.16], [-4.3, 4.3, 17.68], [0.0, 4.3, 17.68], [0.01, 6.44, 19.15], [0.02, 2.15, 19.23], [-2.18, 6.33, 20.61], [-2.16, 2.2, 20.7], [-2.43, 4.32, 22.3], [2.11, 4.39, 22.26], [-0.23, 5.05, 23.29], [-0.0, 0.01, 6.9], [-4.3, 10.48, 6.94], [-4.3, 6.74, 6.94], [-6.45, 10.76, 8.53], [-6.45, 6.46, 8.54], [-6.47, 8.61, 10.07], [-2.14, 8.61, 10.07], [-8.61, 8.61, 11.6], [-4.3, 8.61, 11.6], [-4.3, 10.76, 13.12], [-4.3, 6.45, 13.12], [2.15, 2.15, 14.64], [-6.45, 6.45, 14.64], [-6.45, 8.61, 16.16], [-2.15, 8.61, 16.16], [-8.61, 8.61, 17.68], [-4.3, 8.61, 17.68], [-4.33, 10.77, 19.26], [-4.33, 6.46, 19.15], [2.12, 2.14, 20.83], [-6.43, 6.51, 20.72], [-6.43, 8.56, 22.4], [-1.91, 8.51, 22.02], [-4.06, 8.53, 23.39], [-3.54, 11.4, 41.0], [-2.91, 9.14, 41.1], [-5.22, 6.84, 41.08], [-3.97, 8.09, 39.27], [-4.49, 10.44, 39.16], [-6.66, 8.27, 39.14], [-3.61, 11.32, 37.1], [-3.09, 8.97, 37.15], [-5.25, 6.81, 37.15], [-4.02, 8.03, 35.15], [-4.54, 10.39, 35.15], [-6.69, 8.24, 35.15], [-3.62, 11.32, 33.16], [-3.1, 8.97, 33.16], [-5.26, 6.81, 33.16], [-4.02, 8.03, 31.16], [-4.54, 10.39, 31.16], [-6.69, 8.24, 31.17], [-3.6, 11.31, 29.2], [-3.07, 8.92, 29.14], [-5.27, 6.81, 29.17], [-4.04, 8.03, 27.12], [-4.47, 10.39, 27.21], [-6.65, 8.25, 27.18], [-3.61, 11.44, 25.3], [-3.29, 9.0, 25.08], [-5.35, 6.6, 25.33], [2.2, 5.66, 41.0], [2.82, 3.41, 41.1], [0.52, 1.1, 41.08], [1.77, 2.35, 39.27], [1.25, 4.7, 39.16], [-0.92, 2.53, 39.14], [2.13, 5.58, 37.1], [2.65, 3.23, 37.15], [0.49, 1.07, 37.15], [1.71, 2.29, 35.15], [1.19, 4.65, 35.15], [-0.95, 2.51, 35.15], [2.12, 5.59, 33.16], [2.64, 3.23, 33.16], [0.48, 1.07, 33.16], [1.71, 2.29, 31.16], [1.19, 4.65, 31.16], [-0.95, 2.51, 31.17], [2.13, 5.59, 29.21], [2.65, 3.25, 29.16], [0.5, 1.05, 29.19], [1.76, 2.34, 27.14], [1.19, 4.75, 27.16], [-0.86, 2.54, 27.26], [2.3, 5.62, 25.33], [2.83, 3.38, 25.39], [0.46, 1.08, 25.38], [-0.67, 8.53, 41.0], [-0.04, 6.28, 41.1], [-2.35, 3.97, 41.08], [-1.1, 5.22, 39.27], [-1.62, 7.57, 39.16], [-3.79, 5.4, 39.14], [-0.74, 8.45, 37.1], [-0.22, 6.1, 37.15], [-2.38, 3.94, 37.15], [-1.15, 5.16, 35.15], [-1.68, 7.52, 35.15], [-3.82, 5.37, 35.15], [-0.75, 8.45, 33.16], [-0.23, 6.1, 33.16], [-2.39, 3.94, 33.16], [-1.15, 5.16, 31.16], [-1.68, 7.52, 31.16], [-3.82, 5.37, 31.17], [-0.74, 8.45, 29.17], [-0.26, 6.11, 29.14], [-2.38, 3.95, 29.15], [-1.14, 5.17, 27.12], [-1.61, 7.55, 27.02], [-3.82, 5.43, 27.23], [-0.69, 8.46, 25.16], [-0.15, 6.04, 24.92], [-2.58, 3.77, 25.61]], "relaxed_positions_A": [[-4.31, 4.31, 6.9], [0.0, 6.18, 6.94], [0.0, 2.44, 6.94], [-2.15, 6.45, 8.53], [-2.15, 2.15, 8.54], [-2.16, 4.3, 10.07], [2.17, 4.3, 10.07], [-4.3, 4.3, 11.6], [0.0, 4.3, 11.6], [0.0, 6.45, 13.12], [0.0, 2.15, 13.12], [-2.15, 6.45, 14.64], [-2.15, 2.15, 14.64], [-2.15, 4.3, 16.16], [2.15, 4.3, 16.16], [-4.3, 4.3, 17.68], [0.0, 4.3, 17.68], [0.01, 6.44, 19.16], [0.01, 2.15, 19.23], [-2.18, 6.34, 20.6], [-2.16, 2.21, 20.72], [-2.44, 4.33, 22.31], [2.1, 4.39, 22.26], [-0.22, 5.04, 23.28], [-0.0, 0.01, 6.9], [-4.3, 10.48, 6.94], [-4.3, 6.74, 6.94], [-6.45, 10.76, 8.53], [-6.45, 6.46, 8.54], [-6.47, 8.61, 10.07], [-2.14, 8.61, 10.07], [-8.61, 8.61, 11.6], [-4.3, 8.61, 11.6], [-4.3, 10.76, 13.12], [-4.3, 6.45, 13.12], [2.15, 2.15, 14.64], [-6.45, 6.45, 14.64], [-6.45, 8.61, 16.16], [-2.15, 8.61, 16.16], [-8.61, 8.61, 17.68], [-4.3, 8.61, 17.68], [-4.33, 10.77, 19.26], [-4.34, 6.46, 19.16], [2.12, 2.13, 20.82], [-6.43, 6.52, 20.74], [-6.44, 8.58, 22.44], [-1.92, 8.51, 22.03], [-4.07, 8.5, 23.4], [-3.51, 11.4, 40.99], [-2.88, 9.14, 41.1], [-5.19, 6.84, 41.07], [-3.94, 8.09, 39.26], [-4.46, 10.44, 39.15], [-6.63, 8.27, 39.13], [-3.58, 11.32, 37.09], [-3.06, 8.97, 37.15], [-5.22, 6.81, 37.14], [-3.99, 8.03, 35.15], [-4.52, 10.39, 35.15], [-6.66, 8.24, 35.15], [-3.59, 11.32, 33.15], [-3.07, 8.97, 33.15], [-5.23, 6.81, 33.15], [-3.99, 8.03, 31.16], [-4.52, 10.39, 31.16], [-6.66, 8.24, 31.16], [-3.57, 11.31, 29.19], [-3.04, 8.92, 29.14], [-5.25, 6.81, 29.19], [-4.01, 8.02, 27.11], [-4.45, 10.37, 27.21], [-6.62, 8.23, 27.19], [-3.57, 11.43, 25.32], [-3.25, 9.0, 25.07], [-5.29, 6.59, 25.31], [2.23, 5.66, 40.99], [2.85, 3.41, 41.1], [0.55, 1.1, 41.07], [1.8, 2.35, 39.26], [1.28, 4.7, 39.15], [-0.89, 2.53, 39.13], [2.16, 5.58, 37.09], [2.68, 3.23, 37.15], [0.52, 1.07, 37.14], [1.74, 2.29, 35.15], [1.22, 4.65, 35.15], [-0.92, 2.5, 35.15], [2.14, 5.59, 33.15], [2.67, 3.23, 33.15], [0.51, 1.07, 33.15], [1.74, 2.29, 31.16], [1.22, 4.65, 31.16], [-0.92, 2.5, 31.16], [2.16, 5.59, 29.19], [2.68, 3.25, 29.17], [0.53, 1.04, 29.2], [1.79, 2.33, 27.13], [1.21, 4.73, 27.16], [-0.84, 2.53, 27.27], [2.32, 5.6, 25.33], [2.86, 3.37, 25.39], [0.48, 1.06, 25.42], [-0.64, 8.53, 40.99], [-0.02, 6.28, 41.1], [-2.32, 3.97, 41.07], [-1.07, 5.22, 39.26], [-1.59, 7.57, 39.15], [-3.76, 5.4, 39.13], [-0.71, 8.45, 37.09], [-0.19, 6.1, 37.15], [-2.35, 3.94, 37.14], [-1.13, 5.16, 35.15], [-1.65, 7.52, 35.15], [-3.79, 5.37, 35.15], [-0.72, 8.45, 33.15], [-0.2, 6.1, 33.15], [-2.36, 3.94, 33.15], [-1.13, 5.16, 31.16], [-1.65, 7.52, 31.16], [-3.79, 5.37, 31.16], [-0.71, 8.45, 29.15], [-0.23, 6.11, 29.14], [-2.35, 3.95, 29.16], [-1.12, 5.17, 27.11], [-1.59, 7.54, 27.02], [-3.79, 5.44, 27.23], [-0.66, 8.44, 25.15], [-0.13, 6.03, 24.92], [-2.56, 3.75, 25.64]], "largest_force_eV_per_A": 0.053}, "notes_on_the_results": {"warnings": ["ZnTe's bare levels, and so the dipole, are those of its partly filled plane, and may be far from a real surface's. So may the line-up, where the crystals hardly bond.", "In the slab of LaOF, the elements' potentials have shifted from the bulk's by amounts that differ by 0.30 eV, and their mean places its edges.", "Alone, the slab of ZnTe has rearranged, moving an atom of Zn by 1.4 Å. Its bare levels are that slab's, and the work is measured against it."]}, "run_times": ["structure search with the learned potential PET-MAD and D3 (129 atoms): 239 s on 16 vCPUs (AMD EPYC).", "r²SCAN+rVV10 potentials and edges of a bulk crystal in our DFT code, 2 runs (2 to 6 atoms): 4 s each on 16 vCPUs (AMD EPYC).", "HSE06 band edges of a bulk crystal in our DFT code, 2 runs (2 to 6 atoms): 8 to 26 s each on 16 vCPUs (AMD EPYC, Intel Xeon).", "r²SCAN+rVV10 relaxation of a slab in our DFT code, 5 runs (48 to 129 atoms): 43 to 1,072 s each on 16 vCPUs (AMD EPYC, Intel Xeon).", "r²SCAN+rVV10 single point of a slab in our DFT code, 5 runs (48 to 129 atoms): 33 to 434 s each on 16 vCPUs (AMD EPYC, Intel Xeon)."]}